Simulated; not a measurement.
{"property": "how strain changes a point defect's energies", "host": "hexagonal La2O3", "formula": "La2O3", "defect": "F on a site of O paired with Si on a site of La", "symbol": "F_O–Si_La", "method": "Plane-wave PAW DFT, in a supercell of 120 sites with one k-point away from Γ, Gaussian smearing of 0.01 eV and no symmetry, at 0 K and without vibrations, dispersion or spin–orbit coupling. Each charge starts from its own lowest site, structure and spin, which a search of many sites, rebonded shapes and random moves had found in r²SCAN and HSE06, without strain and with an older build. HSE06 relaxed the atoms to 0.005 eV/Å without strain, and to 0.01 at each strain of the series. DD-r²SCAN and r²SCAN each moved the atoms again, without strain. Each method has its own lattice and elastic constants, and its cutoff's middle is 510 eV in HSE06, 570 eV in DD-r²SCAN and 570 eV in r²SCAN. DD-r²SCAN is a dielectric-dependent global hybrid on r²SCAN, whose 22.5% of exact exchange is the inverse of r²SCAN's optical permittivity. Each relaxed cell was searched for lower electronic states. A strained one starts from the unstrained structure and magnetic order, so another form may come lower under strain. Dipoles come from the stress less the perfect supercell's, averaged over the defect's own symmetry. Charged formation energies have Kumagai and Oba's correction, with r²SCAN's static permittivity and its slope in the strain. Their dipoles take the band edge's own slope, in place of the program's estimated offset.", "known_error": "Against measurements, and as a share of their mean size, HSE06 missed the volumes of 12 dopants in Si, Ge, GaAs and diamond by 20% on average, the pressure shifts of 16 levels in Si, Ge, GaAs and InP by 19%, and the traceless dipoles of 6 defects in Si and diamond by 26%, with every clear sign right. Most of those levels' shifts are largely the band's own. No other host was checked, and so no oxide or nitride.", "definitions": "Strain and stress are positive in tension. The conventional cell's a lies along x and its b in the plane of x and y, and tensors are listed as xx, yy, zz, yz, xz and xy. The elastic dipole is minus the formation energy's slope in the strain, with the atoms' chemical potentials fixed. The relaxation volume is that energy's slope in the pressure, where 1 Å³ is 6.24 meV/GPa. It's the crystal's change of volume at a fixed number of sites. An atom's listed neighbours are only its nearest, and may leave out bonds that are over about a tenth longer. A charged defect's values depend on where its electrons go, and have the Fermi level tied to the valence band's top unless they name the conduction band. Where a strain splits either edge, dipoles and slopes take its mean, while the series takes the highest valence state and the lowest conduction one. In this host two valleys of the valence band's top are nearly level, so its slope is a blend of theirs. Under biaxial strain the crystal is a film on the named plane with a free face, and under uniaxial stress a bar along the named direction with free sides, both by linear elasticity. Slopes are for the printed orientation under each equivalent plane or direction. The series takes at each sign the one that lowers the energy most, as if the defect could turn. Each charge is oriented and turned by itself, so the difference of two charges' printed slopes needn't be a level's. The values hold only for the printed form and its copies under the host's symmetry. Any form on an unlike site or along an unlike bond wasn't strained, though it can lie close in energy and have slopes of the other sign.", "notes": ["By the search it can also take the charge -5, at which it wasn't strained."], "host_crystal": {"space_group": "P-3m1", "a_b_c_Å": {"HSE06": [3.919, 3.919, 6.139], "DD-r²SCAN": [3.923, 3.923, 6.111], "r²SCAN": [3.935, 3.935, 6.127]}, "volume_per_atom_Å3": {"HSE06": 16.33, "DD-r²SCAN": 16.29, "r²SCAN": 16.43}, "bulk_modulus_GPa": {"HSE06": 117, "DD-r²SCAN": 121, "r²SCAN": 116}, "elastic_constants_in_HSE06_GPa": {"C11": 215, "C12": 127, "C13": 83, "C14": 35, "C24": -35, "C33": 138, "C44": 63, "C56": 35, "C66": 44}, "band_gap_eV": {"HSE06": 5.28, "DD-r²SCAN": 6.05, "r²SCAN": 4.23}, "gap_under_pressure_meV_per_GPa": {"HSE06": 5.2, "DD-r²SCAN": 3.0, "r²SCAN": 1.8}, "dipole_to_add_per_unit_charge_for_the_conduction_band_in_HSE06_eV": [3.6, 3.6, -1.3, 0.0, 0.0, 0.0]}, "states": [{"charge": 2, "net_spin_μB": 0, "structure_in_HSE06": {"point_group_within_0.1_Å": "1", "in_words": "One Si has 4 O at 1.65 to 1.68 Å, and lies 0.88 Å from a site of La, which in the perfect crystal has 7 neighbours at a mean 2.53 Å. One F has 3 La at 2.54 to 2.68 Å, 2 La at 2.87 to 2.88 Å and 3 O at 2.94 to 3.01 Å, and lies 0.29 Å from a site of O, which in the perfect crystal has 6 neighbours at a mean 2.73 Å. The host's other largest moves are O by 0.68 Å, O by 0.66 Å, O by 0.65 Å and O by 0.41 Å.", "nearest_atoms_Å": ["Si 1.09 0.63 -1.24", "F -1.09 -0.63 1.25", "O 2.49 1.43 -0.91", "O 1.08 -0.98 -0.89", "O -0.31 1.42 -0.90", "O 1.10 0.63 -2.91", "La -2.89 -1.66 2.71", "La -2.79 0.64 -0.37", "La -0.83 -2.74 -0.39", "La -0.81 1.84 2.67", "La 1.21 -1.63 2.65", "O -0.83 -2.70 3.31", "O -2.75 0.63 3.33", "O -2.79 -1.62 -1.04", "O 1.07 3.28 1.27"]}, "Bader_charges_and_volumes_in_HSE06": "Si +3.27 e and 3.2 Å³; F -0.86 e and 13.9 Å³; the perfect host's La +2.13 e and 18.6 Å³; the perfect host's O -1.42 e and 14.8 Å³", "elastic_dipole_eV": {"HSE06": [-9.2, -7.8, 5.9, 1.0, 1.2, -1.3], "DD-r²SCAN": [-11.5, -10.0, 4.8, 0.8, 1.4, -1.3], "r²SCAN": [-11.8, -10.5, 5.7, 0.7, 1.3, -1.2]}, "relaxation_volume_Å3": {"HSE06": 0.5, "DD-r²SCAN": -1.1, "r²SCAN": -0.7}, "relaxation_volume_with_the_Fermi_level_at_the_conduction_band_Å3": {"HSE06": 2.2, "DD-r²SCAN": -0.2, "r²SCAN": -0.1}, "slopes_of_the_formation_energy": {"meV_per_%_of_biaxial_strain": {"(0 0 1)": {"HSE06": 242, "DD-r²SCAN": 276, "r²SCAN": 295}}, "meV_per_%_of_strain_under_uniaxial_stress": {"[1 0 0]": {"HSE06": 62, "DD-r²SCAN": 72, "r²SCAN": 74}, "[1 1 0]": {"HSE06": 59, "DD-r²SCAN": 72, "r²SCAN": 74}, "[0 1 0]": {"HSE06": 2, "DD-r²SCAN": 16, "r²SCAN": 22}}}}, {"charge": 0, "net_spin_μB": 0, "structure_in_HSE06": {"point_group_within_0.1_Å": "1", "in_words": "One Si has 3 O at 1.72 to 1.81 Å, and lies 0.95 Å from a site of La, which in the perfect crystal has 7 neighbours at a mean 2.53 Å. One F has 3 La at 2.45 to 2.49 Å and 2 O at 2.79 to 2.80 Å, and lies on a site of O, which in the perfect crystal has 4 neighbours at a mean 2.38 Å. The host's other largest moves are O by 0.97 Å, O by 0.58 Å, O by 0.56 Å and O by 0.49 Å.", "nearest_atoms_Å": ["F 1.35 0.78 -0.55", "Si -1.35 -0.78 0.55", "O -2.27 0.30 -0.41", "O -0.88 -2.12 -0.42", "O -2.69 -1.57 1.47", "La 3.33 -0.43 0.22", "La 1.29 3.11 0.20", "La 1.45 0.81 -3.04", "O 3.29 -0.35 -2.21", "O 1.35 3.01 -2.25", "O -0.60 2.40 1.74", "O -0.55 -0.32 -3.24"]}, "Bader_charges_and_volumes_in_HSE06": "Si +1.83 e and 13.4 Å³; F -0.84 e and 15.4 Å³", "elastic_dipole_eV": {"HSE06": [3.9, 0.9, 4.0, 1.1, 2.7, 1.5], "DD-r²SCAN": [2.3, -0.5, 3.3, 1.1, 2.8, 1.4], "r²SCAN": [2.1, -0.5, 3.2, 1.0, 2.6, 1.3]}, "relaxation_volume_Å3": {"HSE06": 4.7, "DD-r²SCAN": 3.3, "r²SCAN": 3.2}, "slopes_of_the_formation_energy": {"meV_per_%_of_biaxial_strain": {"(0 0 1)": {"HSE06": 0, "DD-r²SCAN": 24, "r²SCAN": 25}}, "meV_per_%_of_strain_under_uniaxial_stress": {"[1 0 0]": {"HSE06": -15, "DD-r²SCAN": -9, "r²SCAN": -8}, "[1 1 0], [0 1 0]": {"HSE06": 8, "DD-r²SCAN": 12, "r²SCAN": 11}}}}], "levels": [{"transition": "(+2/0)", "notes": ["These charges' lowest forms are different centres, on unlike sites, along unlike axes or with their parts exchanged. So this level and its shifts hold only if the defect can move from one to the other."], "above_the_valence_band_eV": {"HSE06": 4.6, "DD-r²SCAN": 5.15, "r²SCAN": 3.87}, "growth_of_its_distance_from_the_valence_band_meV_per_GPa": {"HSE06": 13, "DD-r²SCAN": 14, "r²SCAN": 12}, "growth_of_its_distance_from_the_conduction_band_meV_per_GPa": {"HSE06": -8, "DD-r²SCAN": -11, "r²SCAN": -10}}], "agreement_of_the_methods": "Each of the defect's volumes and slopes has 3 methods. Of the 12 that aren't close to zero, they differ on the sign of 2 (the volume of the charge +2 and the volume of the charge +2 at the conduction band), and their range is a median 33% of the largest size. They agree on the order of the charges' volumes.", "series_in_HSE06": {"hydrostatic_pressure": {"volume_change_%": [-1.5, 0.0, 1.5], "pressure_GPa": [1.81, 0.0, -1.7], "band_gap_eV": [5.284, 5.28, 5.272], "charge_+2": {"change_in_formation_energy_meV": [2, 0, -23], "the_same_at_the_conduction_band_meV": [11, 0, -38], "mean_distance_from_Si_to_its_4_nearest_O_Å": [1.652, 1.653, 1.654], "mean_distance_from_F_to_its_3_nearest_La_Å": [2.625, 2.63, 2.634]}, "charge_0": {"change_in_formation_energy_meV": [41, 0, -62], "mean_distance_from_Si_to_its_3_nearest_O_Å": [1.748, 1.749, 1.75], "mean_distance_from_F_to_its_3_nearest_La_Å": [2.458, 2.464, 2.471]}, "(+2/0)_between_different_centres_above_the_valence_band_eV": [4.617, 4.598, 4.578]}, "biaxial_strain_on_(0 0 1)": {"strain_%": [-2.0, -1.0, 0.0, 1.0, 2.0], "stress_GPa": [-5.24, -2.52, 0.0, 2.3, 4.39], "volume_change_per_unit_strain": 0.79, "band_gap_eV": [5.377, 5.353, 5.28, 5.163, 5.05], "rise_of_the_valence_top_beyond_its_mean_slope_meV": [62, 15, 0, 29, 56], "charge_+2": {"change_in_formation_energy_meV": [-474, -240, 0, 266, 456], "the_same_at_the_conduction_band_meV": [-279, -93, 0, 32, -3], "mean_distance_from_Si_to_its_4_nearest_O_Å": [1.646, 1.65, 1.653, 1.656, 1.657], "mean_distance_from_F_to_its_3_nearest_La_Å": [2.628, 2.629, 2.63, 2.63, 2.63]}, "charge_0": {"change_in_formation_energy_meV": [-93, -23, 0, -23, -97], "mean_distance_from_Si_to_its_3_nearest_O_Å": [1.749, 1.75, 1.749, 1.746, 1.742], "mean_distance_from_F_to_its_3_nearest_La_Å": [2.461, 2.462, 2.464, 2.469, 2.477]}, "(+2/0)_between_different_centres_above_the_valence_band_eV": [4.788, 4.706, 4.598, 4.453, 4.321]}, "uniaxial_stress_along_[1 0 0]_unless_another_is_named": {"strain_%": [-1.0, 0.0, 1.0], "stress_GPa": [-0.83, 0.0, 0.81], "volume_change_per_unit_strain": 0.13, "band_gap_eV": [5.257, 5.28, 5.249], "rise_of_the_valence_top_beyond_its_mean_slope_meV": [35, 0, 14], "charge_+2": {"direction": ["[1 0 0]", null, "[0 1 0]"], "change_in_formation_energy_meV": [4, 0, 24], "the_same_at_the_conduction_band_meV": [-41, 0, -38], "mean_distance_from_Si_to_its_4_nearest_O_Å": [1.652, 1.653, 1.653], "mean_distance_from_F_to_its_3_nearest_La_Å": [2.629, 2.63, 2.629]}, "charge_0": {"direction": ["[1 1 0]", null, "[1 0 0]"], "change_in_formation_energy_meV": [-17, 0, -23], "mean_distance_from_Si_to_its_3_nearest_O_Å": [1.75, 1.749, 1.749], "mean_distance_from_F_to_its_3_nearest_La_Å": [2.463, 2.464, 2.466]}, "(+2/0)_between_different_centres_above_the_valence_band_eV": [4.587, 4.598, 4.574]}}, "run_times": ["HSE06 relaxation and search for lower states of the perfect supercell, in the DFT code (120 atoms): 48 s on one H200.", "HSE06 relaxation and search for lower states, in the DFT code, 2 runs (120 atoms): 33 to 35 s each on one H100.", "HSE06 relaxations and searches for lower states under strain of the perfect supercell, in the DFT code, 5 runs (120 atoms): 47 to 87 s each on one H200.", "HSE06 relaxations and searches for lower states under strain, in the DFT code, 2 runs (120 atoms): 211 to 223 s each on one H100.", "DD-r²SCAN relaxation and search for lower states of the perfect supercell, in the DFT code (120 atoms): 39 s on one H200.", "DD-r²SCAN relaxation and search for lower states, in the DFT code, 2 runs (120 atoms): 43 to 46 s each on one H100.", "r²SCAN relaxation and search for lower states of the perfect supercell, in the DFT code (120 atoms): 177 s on 8 vCPUs (AMD EPYC).", "r²SCAN relaxation and search for lower states, in the DFT code, 2 runs (120 atoms): 235 to 803 s each on 8 vCPUs (AMD EPYC, Intel Xeon)."]}